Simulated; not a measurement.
{"formula": "CmCuZnP2", "space_group": "P3m1", "property": "plasma frequency and Fermi velocity", "method": {"name": "r²SCAN", "program": "The DFT code and BoltzTraP2 26.3.1", "known_error": "In our tests on 28 metals, its plasma frequencies missed the measured ones by 13% in the median and were mostly too high, most of all in the magnets Fe and FeSn, at 1.7 and 2.6 times the measured."}, "notes": ["BoltzTraP2 interpolated the bands from 712 irreducible k-points. The sums over the Fermi surface are at 300 K, without spin–orbit coupling. The plasma frequency is Drude's, unscreened. All electrons are taken to have one mean free path λ, which isn't calculated. Correlations that make electrons heavier are left out.", "In reality an actinide's 5f bands are much changed by spin–orbit coupling and by correlation, which are left out, so these figures are only a rough guide wherever those bands reach the Fermi level.", "These are the figures of the magnetic order that is given, and can change much with that order.", "The remaining notes are on the crystal's structure and ground state.", "Nearly all the compounds of Cm from which the hull is built are copies of like elements' compounds, so a missing competing phase is likelier than usual.", "r²SCAN can choose the wrong magnetic order in a metal."], "caution": "Some of these results are doubtful; see the notes after them.", "values": {"plasma_frequency_eV": 0.9, "rms_fermi_velocity_1e5_m_per_s": 3.94, "resistivity_times_mean_free_path_1e-16_ohm_m2": 255, "lowest_plasma_frequency_eV": 0.87, "highest_plasma_frequency_eV": 0.91, "resistivity_times_mean_free_path_along_best_axis_1e-16_ohm_m2": 251, "resistivity_times_mean_free_path_along_worst_axis_1e-16_ohm_m2": 263, "spin_polarisation_of_current_percent": 100}, "structure": {"cell": {"a": 3.982, "c": 6.606}, "sites": [["Cm", "1a", 0, 0, 0], ["Cu", "1b", "1/3", "2/3", 0.3475], ["Zn", "1c", "2/3", "1/3", 0.6094], ["P", "1b", "1/3", "2/3", 0.7253], ["P", "1c", "2/3", "1/3", 0.2467]], "relaxed_in": "r²SCAN", "starting_structure": "a guess, made by putting other elements into another crystal's structure, with its cell estimated from like compounds, by learned potentials and a fit to DFT's volumes"}, "ground_state": {"method": "r²SCAN", "program": "dft", "energy_above_hull_meV_per_atom": 0, "magnetic_order": "ferromagnetic", "kind_of_order_is_decided_in_this_method": false}, "notes_on_the_results": {"notes": ["The plasma frequency is 0.91 eV in the ab plane and 0.87 along c, with a root mean square of 0.90.", "The resistivity times λ is 251 × 10⁻¹⁶ Ω m² in the ab plane and 263 along c, with a harmonic mean of 255.", "The mean plasma frequency is 0.90 eV for the majority spin and 0.00 eV for the minority spin, which add in squares. In these sums the two spins have 0.04 and 0.00 states per eV and atom. With one relaxation time, the current's spin polarisation is 100%, in favour of the majority spin.", "In this method it has few carriers, whose number rests on a slight overlap of the bands, so these figures are only rough.", "The remaining notes are on the crystal's structure and ground state.", "The magnetic order is undecided, since the lowest states are too close to rank with confidence.", "The gap depends on the order: in r²SCAN and on the same k-points, another state, with opposed spins and no net moment, has a gap of 0.25 eV."]}, "run_times": {"this_property": ["r²SCAN single point with band energies, 5 runs (5 atoms, 1,536 k-points, spin-polarised): from 60 s (bands at 101 k-points) to 99 s (bands at 320 k-points) on 16 vCPUs (Intel Xeon), summing to 6.5 min.", "BoltzTraP2, band interpolation and Boltzmann transport, 3 runs (5 atoms, 5 bands): from 3 s (101 irreducible k-points) to 9 s (712 irreducible k-points) on 4 vCPUs (AMD EPYC), summing to 16 s.", "Together these used 1.7 vCPU-hours."]}}